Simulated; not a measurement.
{"formula": "RaSr2Se3", "space_group": "P-3m1", "property": "effective masses", "method": {"name": "r²SCAN+rVV10 without spin–orbit coupling or phonons, as the bare bands' conductivity masses, averaged over each edge's carriers at 300 K", "program": "The DFT code and BoltzTraP2 26.3.1", "known_error": "In our tests against HSE06 with spin–orbit coupling, r²SCAN's mean masses were 8% off for the electrons of 12 semiconductors and 13% off for the holes of nine, which were mostly too light."}, "notes": ["A carrier's mass is the harmonic mean over directions.", "The distance to the next band is the least at one k-point, among the states within 0.1 eV of the edge.", "Spin–orbit coupling on its heavy atoms can change the masses markedly.", "The remaining notes are on the crystal's structure and ground state.", "Nearly all the compounds of Ra from which the hull is built are copies of like elements' compounds, so a missing competing phase is likelier than usual.", "The gap in r²SCAN+rVV10 is typically 20 to 30% too narrow, by our tests.", "With spin–orbit coupling a gap in r²SCAN+rVV10 is usually too narrow, so it needn't be nearer the real one than the gap without."], "values": {"electron_mass_mₑ": 0.42, "electron_masses_by_direction_mₑ": {"in the ab plane": 0.41, "along c": 0.42}, "electron_density_of_states_mass_mₑ": 1.0, "effective_density_of_conduction_states_at_300_K_per_cm3": 2.6e+19, "conduction_bottom_at": "M", "distance_to_the_next_conduction_band_eV": 1.49, "hole_mass_mₑ": 0.9, "hole_masses_by_direction_mₑ": {"in the ab plane": 0.91, "along c": 0.86}, "hole_density_of_states_mass_mₑ": 1.1, "effective_density_of_valence_states_at_300_K_per_cm3": 2.9e+19, "valence_top_at": "Γ", "distance_to_the_next_valence_band_eV": 0.0}, "structure": {"cell": {"a": 4.537, "c": 11.185}, "sites": [["Ra", "1a", 0, 0, 0], ["Sr", "2d", "1/3", "2/3", 0.3427], ["Se", "1b", 0, 0, 0.5], ["Se", "2d", "1/3", "2/3", 0.8143]], "relaxed_in": "r²SCAN+rVV10", "starting_structure": "a guess, made by putting other elements into another crystal's structure, with its cell estimated from like compounds, by learned potentials and a fit to DFT's volumes"}, "ground_state": {"method": "r²SCAN+rVV10", "program": "dft", "energy_above_hull_meV_per_atom": 21, "magnetic_order": "none"}, "run_times": {"this_property": ["r²SCAN+rVV10 single point with band energies (6 atoms, 50 k-points, bands at 31 k-points): 21 s on 4 vCPUs (Intel Xeon).", "r²SCAN+rVV10 single point with band energies, 5 runs (6 atoms, 50 k-points): from 8 s (bands at 255 k-points) to 22 s (bands at 258 k-points) on 16 vCPUs, summing to 62 s.", "BoltzTraP2, band interpolation and Boltzmann transport (6 atoms, 5 bands, 680 irreducible k-points): 20 s on 4 vCPUs (AMD EPYC).", "Together these used 19 vCPU-minutes."]}}